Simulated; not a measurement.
{"formula": "Fr2SiSe4", "space_group": "C2/m", "property": "electric field gradients and quadrupole couplings", "method": {"name": "r²SCAN+rVV10", "program": "dft", "known_error": "In our tests on 74 crystals, 83 quadrupole couplings of various elements lay typically 10% from the measured ones, and within 25% four times in five, though small ones can be far off."}, "notes": ["The gradients are for atoms at rest. Vzz is the tensor's principal value of largest size. A site's number counts its element's sites in the structure's order.", "We haven't compared a gradient at Fr1 and Fr2 with measurement, so the known error doesn't cover it.", "The values leave out spin–orbit coupling.", "The remaining notes are on the crystal's structure and ground state.", "Nearly all the compounds of Fr from which the hull is built are copies of like elements' compounds, so a missing competing phase is likelier than usual.", "The gap in r²SCAN+rVV10 is typically 20 to 30% too narrow, by our tests."], "caution": "Some of these results are doubtful; see the notes after them.", "structure": {"cell": {"a": 15.345, "b": 7.663, "c": 10.169, "beta": 121.89}, "sites": [["Fr", "4i", 0.0866, 0, 0.3529], ["Fr", "4i", 0.3406, 0, 0.2223], ["Si", "4i", 0.3449, 0, 0.8037], ["Se", "4i", 0.1904, 0, 0.7736], ["Se", "4i", 0.3727, 0, 0.6122], ["Se", "8j", 0.0875, 0.2578, 0.0347]], "relaxed_in": "r²SCAN+rVV10", "starting_structure": "a guess, made by putting other elements into another crystal's structure, with its cell estimated from like compounds, by learned potentials and a fit to DFT's volumes"}, "values": {"sites": {"Fr1": {"Vzz_1e21_V_per_m2": 9.01, "asymmetry": 0.21, "Vzz_axis": "at 72° to its shortest bond (to Se)"}, "Fr2": {"Vzz_1e21_V_per_m2": 6.09, "asymmetry": 0.36, "Vzz_axis": "at 52° to its shortest bond (to Se)"}, "Si": {"Vzz_1e21_V_per_m2": -3.32, "asymmetry": 0.27}, "Se1": {"Vzz_1e21_V_per_m2": 26.9, "asymmetry": 0.17}, "Se2": {"Vzz_1e21_V_per_m2": 30.5, "asymmetry": 0.01}, "Se3": {"Vzz_1e21_V_per_m2": 49.8, "asymmetry": 0.86}}}, "ground_state": {"method": "r²SCAN+rVV10", "program": "dft", "energy_above_hull_meV_per_atom": 0, "magnetic_order": "none"}, "notes_on_the_results": {"notes": ["Where the asymmetry is near 1, Vzz's sign and axis say little."]}, "run_times": {"this_property": ["r²SCAN+rVV10 single point with electric field gradients (14 atoms, 96 k-points): 37 s on 16 vCPUs (Intel Xeon)."]}}